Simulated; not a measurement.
{"series": "Local modes of C_O–H_i in monoclinic HfO₂, by charge", "what_changes": "the charge", "about": "These values are gathered from the members' own records, and the series may have further members that aren't given here. A pair of members is compared in the methods that have both. The methods disagree on it if two put it in opposite orders, each by more than any stated margin, and it's otherwise too close to tell if one is within that margin. Signs are counted likewise. A percentage is null where the mean size is within the margin. Agreement between methods doesn't show that they're right.", "quantities": [{"quantity": "the harmonic wavenumber of the highest local vibrational mode of the defect's light atoms and their neighbours, in cm⁻¹", "methods_and_checks": ["Plane-wave PAW DFT in VASP, by finite displacements, in cells of 64 to 224 sites. Each method relaxes the defect itself, on one fixed lattice. A mode counts as local only outside the host's phonon bands, so a defect with none may still vibrate faster than one whose mode lies in a gap between them. Another method's value is for the mode that is highest in r²SCAN, though it may not be that method's own highest. It's r²SCAN's value times their ratio, which may be from a smaller cell or fewer k-points. A small v is a vacancy. For modes of H, r²SCAN passed a check against 43 measured lines, mostly stretches, in Si, Ge, III–V and II–VI compounds and oxides. Taking the anharmonic fundamental where one is given, it was 3.3% off on average and 12% at worst, and its changes between defects in one host were 15% off, with the right sign in all 61 that were over 3%. Ten of those stretches have only a harmonic value, which was 5% too high on average. With the same anharmonic shifts, HSE06 was about 4% off (mostly too high), PBEsol 6% (mostly too low) and RPBE 3%."], "members": [{"member": "-1", "note": "In r²SCAN it lies 256% above the host's phonon bands. The light atom with the largest share is H (92%), which is nearest to C at 1.11 Å and Hf at 2.17 Å.", "r²SCAN": 2922.0, "HSE06": 2942.0, "PBEsol": 2795.0, "RPBE": 2866.0}, {"member": "+1", "note": "In r²SCAN it lies 283% above the host's phonon bands. The light atom with the largest share is H (93%), which is nearest to C at 1.09 Å and Hf at 2.38 Å.", "r²SCAN": 3142.0, "HSE06": 3152.0, "PBEsol": 3012.0, "RPBE": 3110.0}, {"member": "+3", "note": "In r²SCAN it lies 287% above the host's phonon bands. The light atom with the largest share is H (93%), which is nearest to C at 1.08 Å and Hf at 2.32 Å.", "r²SCAN": 3175.0, "HSE06": 3221.0, "PBEsol": 3032.0, "RPBE": 3103.0}], "agreement": {"margin": 10.0, "all methods": {"on_each_member's_sign": {"agree": 3, "disagree": 0}, "on_each_pair's_order": {"agree": 2, "disagree": 0, "too_close_to_tell": 1}}, "HSE06 against r²SCAN": {"on_each_member's_sign": {"agree": 3, "disagree": 0}, "on_each_pair's_order": {"agree": 3, "disagree": 0}, "mean_difference": 25.3, "mean_absolute_difference_as_percent_of_the_mean_size": 0.8, "mean_absolute_difference_in_changes_between_members_as_percent_of_their_mean_size": 14.2}, "PBEsol against r²SCAN": {"on_each_member's_sign": {"agree": 3, "disagree": 0}, "on_each_pair's_order": {"agree": 3, "disagree": 0}, "mean_difference": -133.0, "mean_absolute_difference_as_percent_of_the_mean_size": 4.3, "mean_absolute_difference_in_changes_between_members_as_percent_of_their_mean_size": 6.3}, "RPBE against r²SCAN": {"on_each_member's_sign": {"agree": 3, "disagree": 0}, "on_each_pair's_order": {"agree": 2, "disagree": 0, "too_close_to_tell": 1}, "mean_difference": -53.3, "mean_absolute_difference_as_percent_of_the_mean_size": 1.7, "mean_absolute_difference_in_changes_between_members_as_percent_of_their_mean_size": 15.8}}}]}